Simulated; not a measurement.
{"material": "P2₁/m MoTe₂(001) on Pmn2₁ Ag₃PS₄(110)", "family": "metals on semiconductors and insulators", "design": {"substrate": "Ag3PS4", "film": "MoTe2 P2_1/m", "fit": 1}, "method": "One abrupt interface between two stoichiometric slabs in vacuum, at 0 K, with the film strained to the substrate. Indices are on the axes of each space group's standard setting. Each crystal was relaxed beforehand in r²SCAN+rVV10 in VASP. The learned potential PET-MAD ranked its faces and endings, and with D3 chose the arrangement, and but for magnetic metals and some other magnets set the film's thinning and inner displacements and each slab's far face, which DFT holds as they are. r²SCAN+rVV10 in our DFT code (PAW, 480 eV, dipole correction) relaxed up to 6 Å on each side of the interface, and the same atoms of each slab alone, for up to three pairs of endings. The values are those of the pair with the highest work of separation less the cost of its two cuts, which is the potential's less what the bare slabs gain in DFT. Band edges are those of the unstrained bulk crystals in HSE06, plus any spin–orbit shift from r²SCAN in VASP, lined up by the atoms' potentials in each slab's middle, and followed to the interface along any field there.", "check_against_measurements": {"summary": "The barriers were compared with published measurements on 249 pairs, whatever face was measured and with a pair's two barriers related by its measured gap, and were 0.45 eV off for electrons and 0.53 for holes (root mean square), with the largest misses on wide gaps. Their differences between two substrates under one metal beat predicting none, though for electrons only narrowly without the gaps of over 5 eV, but those between two metals on one substrate didn't: they were 0.44 eV off against 0.38, though 70% of those measured at 0.2 eV or more had the right sign. The works were compared with those of 62 pairs, mostly from liquid drops on ceramics or glass and then raised by 28% (the median by which the solid metals' calculated surface energies exceed their liquids' measured surface tensions), and were 0.76 J/m² too high on average, most of all on nitrides, SiC and diamond, and their differences were worse than predicting none (1.04 against 0.54 J/m²). The dipole is unchecked. Where two metals' barriers were calculated to differ by 0.65 eV or more, the measured difference was typically a third of that, so a ranking of metals is the calculation's, and may not hold in real contacts. The 25 electron barriers that were calculated at 0.6 eV or less, with 1.5 eV or more for holes, were 0.5 eV too low on average. About a fifth of the library was added after this comparison: most of its magnets, ordered alloys and semimetals, every crystal of over 24 atoms, and those with Pr, Nd or a noble gas. Eleven electron barriers with those metals, seven of them Cr's, were then 0.77 eV off, or 0.43 without Cr on BN, which was 2.2 eV too low. Three more were stopped unfinished.", "properties": {"electron barrier": {"bar": "missed, with an error in a change of substrate of 0.63 eV, against a bar of 0.40 and 1.31 for predicting no change", "least_change_taken_as_resolved": "0.65 eV"}, "hole barrier": {"bar": "missed, with an error in a change of substrate of 0.80 eV, against a bar of 0.40 and 1.71 for predicting no change", "least_change_taken_as_resolved": "0.8 eV"}}, "failed": {"a barrier's change between two metals on one substrate": "an error of 0.44 eV, against a bar of 0.40 and 0.38 for predicting no change", "work of separation": "an error in a change of 1.04 J/m², against a bar of 0.45 and 0.54 for predicting no change"}}, "known_limit": "Against measurements of liquid metals on crystals with a gap, this method's works of separation did worse than predicting no change. They are those of ideal, clean faces, and can be many times the measured ones, above all on diamond, SiC and nitrides.", "warnings": ["Nothing tests how far the two crystals would react in time, or whether this interface could be grown. Other faces, endings or oxygen contents can give very different values."], "caution": "Some of these results are doubtful; see the notes after them.", "substrate": {"formula": "Ag3PS4", "space_group": "Pmn2_1", "lattice_lengths_A": [7.557, 6.855, 6.489], "face": "(110)", "cells_in_the_ending": 1, "outer_planes_before_relaxing": "Ag, AgS₂ at 0.4 Å, Ag at 0.9 Å, S at 1.4 Å", "on_the_relaxed_bare_face": "each element's outermost atom lies at a depth of 0.0 Å for S, 0.6 Å for Ag and 1.5 Å for P", "hse06_gap_eV": 2.3, "r2scan_rvv10_gap_without_spin_orbit_coupling_eV": 1.55, "spin_orbit_coupling_included": true, "bare_ionisation_energy_eV": 6.03, "bare_electron_affinity_eV": 3.74}, "film": {"formula": "MoTe2", "space_group": "P2_1/m", "lattice_lengths_A": [6.331, 3.497, 14.167], "face": "(001)", "cells_in_the_ending": 1, "outer_planes_before_relaxing": "Te, Te at 0.6 Å, Mo₂ at 2.1 Å", "on_the_relaxed_bare_face": "each element's outermost atom lies at a depth of 0.0 Å for Te and 2.0 Å for Mo", "note": "The lattice lengths are the unstrained crystal's, and the bare levels the strained film's.", "bare_work_function_eV": 4.68}, "fit": "3 cells of MoTe₂(001) on 1 of Ag₃PS₄(110), with [100] along [001], in 66.2 Å² and 116 atoms; the film is strained by +2.5% and −2.8% in the plane and +0.8% along its normal", "values": {"electron_barrier_eV": 1.69, "hole_barrier_eV": 0.6, "work_of_separation_J_per_m2": 0.32, "shortest_distance_across_A": 2.84, "interface_dipole_eV": -0.75}, "standard_errors": {"electron_barrier_eV": 0.06, "hole_barrier_eV": 0.06, "interface_dipole_eV": 0.05, "shortest_distance_across_A": 0.01}, "definitions": {"electron_barrier_eV": "The substrate's conduction edge less the Fermi level.", "hole_barrier_eV": "The Fermi level less the substrate's valence edge.", "work_of_separation_J_per_m2": "The energy to part the interface into two relaxed slabs, with the film still strained.", "shortest_distance_across_A": "The shortest distance between an atom of the substrate and one of the film.", "interface_dipole_eV": "How far joining raises the film's levels against the substrate's, from where a common vacuum level puts them.", "standard_errors": "Rough allowances for tied endings, a field in a slab, charge in r²SCAN's bands or a semimetal's gap on the k-mesh. They aren't statistical, and leave out the method's own error."}, "search": ["the learned potential PET-MAD, with D3's dispersion, relaxed 64 placings of 2 pairs of endings, and has a work of separation of 0.34 J/m² for this one", "Ag₃PS₄ ends, before relaxing and in one cell of its face, in Ag, AgS₂ at 0.4 Å, Ag at 0.9 Å, S at 1.4 Å", "MoTe₂ ends, before relaxing and in one cell of its face, in Te, Te at 0.6 Å, Mo₂ at 2.1 Å"], "other_endings": ["in the same DFT with MoTe₂ ending in another arrangement of the same planes, which ranks 0.00 J/m² behind: electron barrier 1.58 eV, hole barrier 0.72 eV, dipole −0.65 eV and work of separation 0.31 J/m², with a bare work function of 4.67 eV for MoTe₂ and Te–Ag nearest across (its joined cell's furthest atom, of Ag, moved 0.86 Å)", "another pair of endings ties with the first, in this ranking or in the potential's alone, so its values could have come first"], "bonding": "shortest distance across 2.84 Å (Te–Ag, the film's atom first); contacts within 1.17 times their covalent radii and 0.7 Å of both atoms' shortest: Te–Ag 3.0 per nm² at 2.84–3.23 Å", "structure": {"cell_A": [[6.489, 0.0, 0.0], [0.0, 10.203, 0.0], [0.0, 0.0, 51.2]], "symbols": "Ag S Ag S Ag S S P P S S Ag S Ag S Ag Ag S Ag S Ag S S P P S S Ag S Ag S Ag Ag S Ag S Ag S S P P S S Ag S Ag S Ag Ag S Ag S Ag S S P P S S Ag S Ag S Ag Ag S Ag S Ag S S P P S S Ag S Ag S Ag Te Te Mo Mo Te Te Te Te Mo Mo Te Te Te Te Mo Mo Te Te Te Te Mo Mo Te Te Te Te Mo Mo Te Te Te Te Mo Mo Te Te", "substrate_atoms": 80, "positions_from_the_learned_potential_A": [[0.5, 3.48, 7.32], [2.8, 2.8, 6.73], [3.56, 4.92, 7.73], [5.88, 5.7, 7.23], [0.56, 9.79, 8.74], [2.81, 9.9, 7.76], [5.54, 1.5, 8.04], [3.48, 1.57, 8.22], [0.02, 6.14, 9.12], [2.07, 6.28, 9.18], [5.68, 7.96, 9.62], [3.17, 8.55, 9.78], [2.88, 2.14, 10.13], [0.36, 2.41, 10.11], [5.83, 4.73, 10.48], [3.26, 4.64, 10.76], [6.47, 8.89, 11.82], [2.55, 8.57, 12.18], [3.58, 0.64, 12.18], [6.02, 1.16, 12.23], [0.34, 5.3, 12.67], [2.78, 5.39, 13.19], [5.45, 7.33, 13.54], [3.41, 7.32, 13.55], [0.17, 1.71, 14.11], [2.21, 1.7, 14.12], [6.02, 3.64, 14.48], [3.58, 3.74, 14.99], [2.78, 7.87, 15.44], [0.34, 8.39, 15.48], [5.79, 0.46, 15.49], [3.22, 0.14, 15.84], [6.47, 4.29, 16.9], [2.55, 3.96, 17.25], [3.58, 6.24, 17.26], [6.02, 6.76, 17.3], [0.34, 0.69, 17.75], [2.78, 0.78, 18.27], [5.45, 2.73, 18.62], [3.41, 2.71, 18.63], [0.17, 7.31, 19.19], [2.21, 7.3, 19.2], [6.02, 9.24, 19.55], [3.58, 9.34, 20.07], [2.78, 3.27, 20.52], [0.34, 3.79, 20.56], [5.79, 6.06, 20.57], [3.22, 5.74, 20.92], [6.47, 9.88, 21.97], [2.55, 9.56, 22.33], [3.58, 1.63, 22.34], [6.02, 2.15, 22.38], [0.34, 6.29, 22.83], [2.78, 6.38, 23.34], [5.45, 8.32, 23.7], [3.41, 8.31, 23.71], [0.17, 2.71, 24.26], [2.21, 2.69, 24.28], [6.02, 4.63, 24.63], [3.58, 4.73, 25.15], [2.78, 8.86, 25.59], [0.34, 9.39, 25.64], [5.79, 1.46, 25.64], [3.28, 1.09, 25.84], [6.45, 5.26, 27.11], [2.56, 5.07, 27.41], [3.52, 7.44, 27.67], [6.04, 7.77, 27.48], [0.1, 1.43, 28.02], [2.6, 1.8, 28.16], [5.37, 3.6, 28.71], [3.33, 3.66, 28.72], [0.04, 8.26, 29.44], [2.1, 8.15, 29.74], [5.96, 10.16, 29.93], [3.56, 10.12, 29.43], [2.67, 3.91, 30.65], [0.44, 4.89, 30.32], [5.59, 6.95, 30.67], [3.08, 6.35, 31.22], [3.01, 1.66, 44.47], [6.27, 10.16, 43.89], [2.3, 10.16, 42.52], [4.64, 1.65, 42.33], [0.67, 1.65, 40.98], [3.94, 10.15, 40.37], [1.36, 10.15, 37.51], [4.6, 1.64, 36.91], [2.08, 1.64, 35.56], [6.23, 10.15, 35.36], [3.69, 10.16, 33.97], [0.44, 1.66, 33.4], [3.01, 8.46, 44.47], [6.27, 6.76, 43.89], [2.3, 6.76, 42.52], [4.64, 8.46, 42.33], [0.67, 8.45, 40.98], [3.94, 6.75, 40.37], [1.35, 6.76, 37.5], [4.6, 8.46, 36.89], [2.07, 8.46, 35.54], [6.22, 6.78, 35.34], [3.67, 6.75, 33.99], [0.47, 8.48, 33.39], [3.01, 5.06, 44.47], [6.27, 3.36, 43.89], [2.3, 3.36, 42.52], [4.64, 5.05, 42.33], [0.67, 5.05, 40.98], [3.94, 3.35, 40.37], [1.38, 3.35, 37.52], [4.6, 5.07, 36.9], [2.08, 5.06, 35.56], [6.22, 3.33, 35.39], [3.7, 3.33, 34.04], [0.42, 5.03, 33.44]], "relaxed_positions_A": [[0.5, 3.48, 7.32], [2.8, 2.8, 6.73], [3.56, 4.92, 7.73], [5.88, 5.7, 7.23], [0.56, 9.79, 8.74], [2.81, 9.9, 7.76], [5.54, 1.5, 8.04], [3.48, 1.57, 8.22], [0.02, 6.14, 9.12], [2.07, 6.28, 9.18], [5.68, 7.96, 9.62], [3.17, 8.55, 9.78], [2.88, 2.14, 10.13], [0.36, 2.41, 10.11], [5.83, 4.73, 10.48], [3.26, 4.64, 10.76], [6.47, 8.89, 11.82], [2.55, 8.57, 12.18], [3.58, 0.64, 12.18], [6.02, 1.16, 12.23], [0.34, 5.3, 12.67], [2.78, 5.39, 13.19], [5.45, 7.33, 13.54], [3.41, 7.32, 13.55], [0.17, 1.71, 14.11], [2.21, 1.7, 14.12], [6.02, 3.64, 14.48], [3.58, 3.74, 14.99], [2.78, 7.87, 15.44], [0.34, 8.39, 15.48], [5.79, 0.46, 15.49], [3.22, 0.14, 15.84], [6.47, 4.29, 16.9], [2.55, 3.96, 17.25], [3.58, 6.24, 17.26], [6.02, 6.76, 17.3], [0.34, 0.69, 17.75], [2.78, 0.78, 18.27], [5.45, 2.73, 18.62], [3.41, 2.71, 18.63], [0.17, 7.31, 19.19], [2.21, 7.3, 19.2], [6.02, 9.24, 19.55], [3.58, 9.34, 20.07], [2.78, 3.27, 20.52], [0.34, 3.79, 20.56], [5.79, 6.06, 20.57], [3.22, 5.74, 20.92], [6.47, 9.88, 21.97], [2.55, 9.56, 22.33], [3.58, 1.63, 22.34], [6.02, 2.15, 22.38], [0.34, 6.29, 22.83], [2.78, 6.38, 23.34], [5.45, 8.32, 23.7], [3.41, 8.31, 23.71], [0.17, 2.71, 24.26], [2.21, 2.69, 24.28], [6.02, 4.63, 24.63], [3.58, 4.73, 25.15], [2.78, 8.86, 25.59], [0.34, 9.39, 25.64], [5.79, 1.46, 25.64], [3.3, 1.09, 25.85], [6.5, 5.26, 27.09], [2.58, 5.1, 27.42], [3.53, 7.48, 27.66], [6.05, 7.77, 27.47], [0.1, 1.46, 28.02], [2.6, 1.83, 28.16], [5.38, 3.63, 28.71], [3.34, 3.68, 28.72], [0.05, 8.27, 29.43], [2.12, 8.16, 29.73], [5.97, 10.17, 29.93], [3.57, 10.12, 29.39], [2.7, 3.96, 30.65], [0.47, 4.92, 30.26], [5.62, 6.96, 30.67], [3.1, 6.38, 31.28], [3.17, 1.65, 44.72], [6.42, 10.16, 44.14], [2.45, 10.16, 42.76], [4.8, 1.65, 42.58], [0.82, 1.65, 41.22], [4.09, 10.15, 40.62], [1.39, 10.15, 37.57], [4.6, 1.64, 37.0], [2.09, 1.64, 35.61], [6.22, 10.15, 35.43], [3.71, 10.16, 34.02], [0.41, 1.66, 33.47], [3.17, 8.45, 44.72], [6.42, 6.76, 44.14], [2.45, 6.75, 42.76], [4.8, 8.45, 42.58], [0.82, 8.45, 41.22], [4.09, 6.75, 40.62], [1.38, 6.76, 37.55], [4.6, 8.45, 36.97], [2.09, 8.47, 35.6], [6.22, 6.77, 35.41], [3.68, 6.75, 34.04], [0.45, 8.48, 33.47], [3.17, 5.05, 44.72], [6.42, 3.35, 44.14], [2.45, 3.35, 42.76], [4.8, 5.05, 42.58], [0.82, 5.05, 41.22], [4.09, 3.35, 40.62], [1.41, 3.35, 37.58], [4.6, 5.07, 36.98], [2.09, 5.04, 35.61], [6.21, 3.34, 35.46], [3.72, 3.34, 34.08], [0.4, 5.03, 33.49]], "largest_force_eV_per_A": 0.028}, "notes_on_the_results": {"warnings": ["MoTe₂ has few states at its Fermi level, which its faces, strain or doping can therefore move, and it's calculated without spin–orbit coupling."]}, "run_times": ["structure search with the learned potential PET-MAD and D3 (116 atoms): 284 s on 16 vCPUs (AMD EPYC).", "r²SCAN+rVV10 potentials and edges of a bulk crystal in our DFT code (16 atoms): 18 s on 16 vCPUs (Intel Xeon).", "HSE06 band edges of a bulk crystal in our DFT code (16 atoms): 8 s on 16 vCPUs (AMD EPYC).", "r²SCAN+rVV10 relaxation of a slab in our DFT code, 5 runs (36 to 116 atoms): 39 to 575 s each on 16 vCPUs (AMD EPYC).", "r²SCAN+rVV10 single point of a slab in our DFT code, 3 runs (80 to 116 atoms): 158 to 329 s each on 60 vCPUs (AMD EPYC, Intel Xeon).", "r²SCAN+rVV10 single point of a slab in our DFT code, 2 runs (36 atoms): 81 to 148 s each on 16 vCPUs (AMD EPYC)."]}